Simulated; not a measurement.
{"material": "Fm-3m Au(111) on C2/c BeP₂(110)", "family": "metals on semiconductors and insulators", "design": {"substrate": "BeP2", "film": "Au", "fit": 1}, "method": "One abrupt interface between two stoichiometric slabs in vacuum, at 0 K, with the film strained to the substrate. Indices are on the axes of each space group's standard setting. Each crystal was relaxed beforehand in r²SCAN+rVV10 in VASP. The learned potential PET-MAD ranked its faces and endings, and with D3 chose the arrangement, and but for magnetic metals and some other magnets set the film's thinning and inner displacements and each slab's far face, which DFT holds as they are. r²SCAN+rVV10 in our DFT code (PAW, 480 eV, dipole correction) relaxed up to 6 Å on each side of the interface, and the same atoms of each slab alone, for up to three pairs of endings. The values are those of the pair with the highest work of separation less the cost of its two cuts, which is the potential's less what the bare slabs gain in DFT. Band edges are those of the unstrained bulk crystals in HSE06, plus any spin–orbit shift from r²SCAN in VASP, lined up by the atoms' potentials in each slab's middle, and followed to the interface along any field there.", "check_against_measurements": {"summary": "The barriers were compared with published measurements on 249 pairs, whatever face was measured and with a pair's two barriers related by its measured gap, and were 0.45 eV off for electrons and 0.53 for holes (root mean square), with the largest misses on wide gaps. Their differences between two substrates under one metal beat predicting none, though for electrons only narrowly without the gaps of over 5 eV, but those between two metals on one substrate didn't: they were 0.44 eV off against 0.38, though 70% of those measured at 0.2 eV or more had the right sign. The works were compared with those of 62 pairs, mostly from liquid drops on ceramics or glass and then raised by 28% (the median by which the solid metals' calculated surface energies exceed their liquids' measured surface tensions), and were 0.76 J/m² too high on average, most of all on nitrides, SiC and diamond, and their differences were worse than predicting none (1.04 against 0.54 J/m²). The dipole is unchecked. Where two metals' barriers were calculated to differ by 0.65 eV or more, the measured difference was typically a third of that, so a ranking of metals is the calculation's, and may not hold in real contacts. The 25 electron barriers that were calculated at 0.6 eV or less, with 1.5 eV or more for holes, were 0.5 eV too low on average. About a fifth of the library was added after this comparison: most of its magnets, ordered alloys and semimetals, every crystal of over 24 atoms, and those with Pr, Nd or a noble gas. Eleven electron barriers with those metals, seven of them Cr's, were then 0.77 eV off, or 0.43 without Cr on BN, which was 2.2 eV too low. Three more were stopped unfinished.", "properties": {"electron barrier": {"bar": "missed, with an error in a change of substrate of 0.63 eV, against a bar of 0.40 and 1.31 for predicting no change", "least_change_taken_as_resolved": "0.65 eV"}, "hole barrier": {"bar": "missed, with an error in a change of substrate of 0.80 eV, against a bar of 0.40 and 1.71 for predicting no change", "least_change_taken_as_resolved": "0.8 eV"}}, "failed": {"a barrier's change between two metals on one substrate": "an error of 0.44 eV, against a bar of 0.40 and 0.38 for predicting no change", "work of separation": "an error in a change of 1.04 J/m², against a bar of 0.45 and 0.54 for predicting no change"}}, "warnings": ["Nothing tests how far the two crystals would react in time, or whether this interface could be grown. Other faces, endings or oxygen contents can give very different values."], "caution": "Some of these results are doubtful; see the notes after them.", "substrate": {"formula": "BeP2", "space_group": "C2/c", "lattice_lengths_A": [10.013, 10.014, 7.905], "face": "(110)", "cells_in_the_ending": 1, "outer_planes_before_relaxing": "P₂, BeP at 0.3 Å, Be₂P₂ at 1.3 Å, BeP₃ at 2.5 Å", "on_the_relaxed_bare_face": "each element's outermost atom lies at a depth of 0.0 Å for P and 0.7 Å for Be", "hse06_gap_eV": 1.55, "r2scan_rvv10_gap_without_spin_orbit_coupling_eV": 1.04, "spin_orbit_coupling_included": false, "bare_ionisation_energy_eV": 6.02, "bare_electron_affinity_eV": 4.47}, "film": {"formula": "Au", "space_group": "Fm-3m", "lattice_lengths_A": [4.112, 4.112, 4.112], "face": "(111)", "cells_in_the_ending": 1, "outer_planes_before_relaxing": "Au, Au at 2.4 Å", "note": "The lattice lengths are the unstrained crystal's, and the bare levels the strained film's.", "bare_work_function_eV": 5.22}, "fit": "15 cells of Au(111) on 2 of BeP₂(110), with [2-31] along [001], in 109.1 Å² and 267 atoms; the film is strained by +3.0% and −3.5% in the plane and +0.4% along its normal", "values": {"electron_barrier_eV": 0.88, "hole_barrier_eV": 0.67, "work_of_separation_J_per_m2": 1.49, "shortest_distance_across_A": 2.33, "interface_dipole_eV": -0.13}, "standard_errors": {}, "definitions": {"electron_barrier_eV": "The substrate's conduction edge less the Fermi level.", "hole_barrier_eV": "The Fermi level less the substrate's valence edge.", "work_of_separation_J_per_m2": "The energy to part the interface into two relaxed slabs, with the film still strained.", "shortest_distance_across_A": "The shortest distance between an atom of the substrate and one of the film.", "interface_dipole_eV": "How far joining raises the film's levels against the substrate's, from where a common vacuum level puts them."}, "search": ["the learned potential PET-MAD, with D3's dispersion, relaxed 32 placings, and has a work of separation of 1.45 J/m² for this one", "BeP₂ ends, before relaxing and in one cell of its face, in P₂, BeP at 0.3 Å, Be₂P₂ at 1.3 Å, BeP₃ at 2.5 Å"], "other_endings": [], "bonding": "shortest distance across 2.33 Å (Au–P, the film's atom first); contacts within 1.17 times their covalent radii and 0.7 Å of both atoms' shortest: Au–P 8.2 per nm² at 2.33–2.79 Å, Au–Be 8.2 per nm² at 2.34–2.63 Å", "structure": {"cell_A": [[1.765, 7.705, 0.0], [-14.162, 0.0, 0.0], [0.0, 0.0, 51.84]], "symbols": "P P P Be Be Be P P Be P P P P P P Be P P Be Be Be P P P P P P Be Be Be P P Be P P P P P P Be P P Be Be Be P P P P P P Be Be Be P P Be P P P P P P Be P P Be Be Be P P P P P P Be Be Be P P Be P P P P P P Be P P Be Be Be P P P P P P Be Be Be P P Be P P P P P P Be P P Be Be Be P P P P P P Be Be Be P P Be P P P P P P Be P P Be Be Be P P P P P P Be Be Be P P Be P P P P P P Be P P Be Be Be P P P P P P Be Be Be P P Be P P P P P P Be P P Be Be Be P P P Au Au Au Au Au Au Au Au Au Au Au Au Au Au Au Au Au Au Au Au Au Au Au Au Au Au Au Au Au Au Au Au Au Au Au Au Au Au Au Au Au Au Au Au Au Au Au Au Au Au Au Au Au Au Au Au Au Au Au Au Au Au Au Au Au Au Au Au Au Au Au Au Au Au Au", "substrate_atoms": 192, "positions_from_the_learned_potential_A": [[-3.49, 3.69, 6.75], [-0.05, 3.72, 6.74], [-1.78, 5.0, 7.14], [-5.31, 4.61, 7.38], [-1.76, 1.06, 8.48], [-5.32, 1.08, 8.46], [-3.53, 2.12, 8.3], [-0.01, 2.13, 8.27], [-1.78, 5.63, 9.17], [-5.3, 5.74, 9.18], [-0.05, 6.91, 9.5], [-3.49, 6.94, 9.5], [-3.56, 2.83, 10.42], [0.02, 2.84, 10.4], [-1.78, 4.09, 10.64], [-5.31, 4.14, 10.64], [0.02, 7.7, 11.56], [-5.33, 0.03, 11.56], [-3.52, 1.15, 11.81], [-0.02, 1.19, 11.82], [-1.78, 4.8, 12.65], [-5.31, 4.85, 12.67], [-0.03, 6.06, 13.0], [-3.51, 6.08, 13.01], [-3.57, 2.04, 13.8], [0.03, 2.06, 13.81], [-1.78, 3.26, 14.14], [-5.31, 3.31, 14.16], [0.02, 6.95, 14.99], [-3.56, 6.97, 15.0], [-3.52, 0.38, 15.26], [-0.01, 0.42, 15.27], [-1.77, 4.0, 16.14], [-5.31, 4.06, 16.15], [-0.03, 5.28, 16.39], [-3.51, 5.3, 16.4], [-3.58, 1.19, 17.31], [0.03, 1.21, 17.31], [-1.78, 2.43, 17.56], [-5.31, 2.49, 17.56], [0.01, 6.07, 18.44], [-3.56, 6.11, 18.44], [-1.75, 7.23, 18.71], [-5.34, 7.25, 18.71], [-1.78, 3.18, 19.54], [-5.3, 3.22, 19.56], [-0.03, 4.43, 19.9], [-3.51, 4.45, 19.9], [-3.57, 0.41, 20.7], [0.03, 0.43, 20.7], [-1.78, 1.64, 21.04], [-5.31, 1.69, 21.05], [0.02, 5.33, 21.89], [-3.56, 5.35, 21.89], [-1.76, 6.47, 22.15], [-5.33, 6.5, 22.16], [-1.77, 2.38, 23.04], [-5.3, 2.44, 23.04], [-0.03, 3.66, 23.28], [-3.51, 3.68, 23.29], [-1.81, 7.27, 24.2], [-5.28, 7.29, 24.2], [-1.78, 0.81, 24.45], [-5.31, 0.87, 24.45], [0.01, 4.45, 25.33], [-3.56, 4.48, 25.34], [-1.75, 5.6, 25.6], [-5.34, 5.62, 25.6], [-1.78, 1.55, 26.44], [-5.3, 1.6, 26.45], [-0.03, 2.81, 26.79], [-3.51, 2.83, 26.79], [-1.81, 6.5, 27.59], [-5.29, 6.52, 27.59], [-1.78, 0.02, 27.93], [-5.31, 0.07, 27.94], [0.02, 3.7, 28.75], [-3.58, 3.74, 28.76], [-1.76, 4.83, 29.04], [-5.34, 4.89, 29.07], [-1.78, 0.77, 29.93], [-5.31, 0.81, 29.95], [-0.03, 2.04, 30.12], [-3.52, 2.08, 30.13], [-1.81, 5.65, 31.09], [-5.3, 5.69, 31.13], [-0.01, 6.87, 31.34], [-3.54, 6.91, 31.35], [0.01, 2.9, 32.14], [-3.58, 2.95, 32.15], [-1.76, 4.0, 32.47], [-5.36, 4.06, 32.54], [-0.01, 7.64, 33.27], [-3.46, 7.7, 33.33], [-0.08, 1.2, 33.48], [-3.44, 1.23, 33.48], [-10.57, 3.69, 6.75], [-7.13, 3.72, 6.74], [-8.86, 5.0, 7.14], [-12.39, 4.61, 7.38], [-8.84, 1.06, 8.48], [-12.4, 1.08, 8.46], [-10.61, 2.12, 8.3], [-7.09, 2.13, 8.27], [-8.86, 5.63, 9.17], [-12.39, 5.74, 9.18], [-7.14, 6.91, 9.5], [-10.57, 6.94, 9.5], [-10.65, 2.83, 10.42], [-7.06, 2.84, 10.4], [-8.86, 4.09, 10.64], [-12.39, 4.14, 10.64], [-7.06, 7.7, 11.56], [-12.41, 0.03, 11.56], [-10.6, 1.15, 11.81], [-7.1, 1.19, 11.82], [-8.86, 4.8, 12.65], [-12.39, 4.85, 12.67], [-7.11, 6.06, 13.0], [-10.59, 6.08, 13.01], [-10.65, 2.04, 13.8], [-7.05, 2.06, 13.81], [-8.86, 3.26, 14.14], [-12.39, 3.31, 14.16], [-7.06, 6.95, 14.99], [-10.64, 6.97, 15.0], [-10.6, 0.38, 15.26], [-7.09, 0.42, 15.27], [-8.86, 4.0, 16.14], [-12.39, 4.06, 16.15], [-7.11, 5.28, 16.39], [-10.59, 5.3, 16.4], [-10.66, 1.19, 17.31], [-7.05, 1.21, 17.31], [-8.86, 2.43, 17.56], [-12.39, 2.49, 17.56], [-7.07, 6.07, 18.44], [-10.64, 6.11, 18.44], [-8.84, 7.23, 18.71], [-12.42, 7.25, 18.71], [-8.86, 3.18, 19.54], [-12.39, 3.22, 19.56], [-7.11, 4.43, 19.9], [-10.59, 4.45, 19.9], [-10.65, 0.41, 20.7], [-7.05, 0.43, 20.7], [-8.86, 1.64, 21.04], [-12.39, 1.69, 21.05], [-7.06, 5.33, 21.89], [-10.64, 5.35, 21.89], [-8.84, 6.47, 22.15], [-12.41, 6.5, 22.16], [-8.86, 2.38, 23.04], [-12.39, 2.44, 23.04], [-7.11, 3.66, 23.28], [-10.59, 3.68, 23.29], [-8.89, 7.27, 24.2], [-12.37, 7.29, 24.2], [-8.86, 0.81, 24.45], [-12.39, 0.87, 24.45], [-7.07, 4.45, 25.33], [-10.64, 4.48, 25.34], [-8.83, 5.6, 25.6], [-12.42, 5.62, 25.6], [-8.86, 1.55, 26.44], [-12.38, 1.6, 26.45], [-7.11, 2.81, 26.79], [-10.59, 2.83, 26.79], [-8.89, 6.5, 27.59], [-12.37, 6.52, 27.59], [-8.86, 0.02, 27.93], [-12.39, 0.07, 27.94], [-7.06, 3.7, 28.77], [-10.64, 3.73, 28.77], [-8.83, 4.85, 29.06], [-12.41, 4.86, 29.04], [-8.86, 0.76, 29.95], [-12.38, 0.81, 29.95], [-7.12, 2.03, 30.16], [-10.59, 2.06, 30.16], [-8.88, 5.64, 31.13], [-12.37, 5.65, 31.09], [-7.1, 6.92, 31.44], [-10.63, 6.88, 31.33], [-7.07, 2.86, 32.21], [-10.65, 2.89, 32.21], [-8.84, 3.98, 32.54], [-12.41, 4.02, 32.49], [-7.1, 7.59, 33.52], [-10.71, 7.67, 33.3], [-7.05, 1.21, 33.67], [-10.67, 1.18, 33.63], [-13.05, 2.92, 45.1], [-12.96, 4.62, 42.66], [-11.58, 3.75, 40.28], [-12.97, 2.91, 37.89], [-12.79, 4.55, 34.76], [-10.22, 2.92, 45.1], [-10.13, 4.62, 42.66], [-8.74, 3.75, 40.28], [-10.14, 2.93, 37.95], [-9.86, 4.52, 34.67], [-11.75, 0.35, 45.1], [-11.66, 2.05, 42.66], [-10.28, 1.18, 40.28], [-11.71, 0.29, 37.84], [-11.48, 2.22, 35.63], [-11.52, 5.49, 45.1], [-11.43, 7.19, 42.66], [-10.04, 6.32, 40.28], [-11.5, 5.42, 37.83], [-11.27, 6.82, 35.49], [-7.38, 2.92, 45.1], [-7.29, 4.62, 42.66], [-5.91, 3.75, 40.28], [-7.32, 2.93, 37.96], [-7.14, 4.78, 34.3], [-8.92, 0.35, 45.1], [-8.83, 2.05, 42.66], [-7.44, 1.18, 40.28], [-8.87, 0.31, 37.89], [-8.71, 2.16, 35.65], [-8.68, 5.49, 45.1], [-8.59, 7.19, 42.66], [-7.21, 6.32, 40.28], [-8.67, 5.41, 37.89], [-8.47, 6.89, 35.57], [-4.55, 2.92, 45.1], [-4.46, 4.62, 42.66], [-3.08, 3.75, 40.28], [-4.5, 2.91, 37.89], [-4.43, 4.5, 34.73], [-6.08, 0.35, 45.1], [-5.99, 2.05, 42.66], [-4.61, 1.18, 40.28], [-6.04, 0.3, 37.84], [-5.99, 2.28, 35.6], [-5.85, 5.49, 45.1], [-5.76, 7.19, 42.66], [-4.38, 6.32, 40.28], [-5.82, 5.4, 37.9], [-5.77, 6.88, 35.57], [-1.72, 2.92, 45.1], [-1.63, 4.62, 42.66], [-0.25, 3.75, 40.28], [-1.66, 2.88, 37.88], [-1.55, 4.48, 34.77], [-3.25, 0.35, 45.1], [-3.16, 2.05, 42.66], [-1.78, 1.18, 40.28], [-3.21, 0.26, 37.82], [-3.11, 2.12, 35.63], [-3.02, 5.49, 45.1], [-2.93, 7.19, 42.66], [-1.55, 6.32, 40.28], [-2.98, 5.4, 37.84], [-2.98, 6.81, 35.51], [-0.42, 0.35, 45.1], [-0.33, 2.05, 42.66], [-13.11, 1.18, 40.28], [-0.38, 0.25, 37.82], [-0.18, 2.11, 35.63], [-0.19, 5.49, 45.1], [-0.1, 7.19, 42.66], [1.29, 6.32, 40.28], [-0.16, 5.38, 37.87], [-0.07, 6.81, 35.45]], "relaxed_positions_A": [[-3.49, 3.69, 6.75], [-0.05, 3.72, 6.74], [-1.78, 5.0, 7.14], [-5.31, 4.61, 7.38], [-1.76, 1.06, 8.48], [-5.32, 1.08, 8.46], [-3.53, 2.12, 8.3], [-0.01, 2.13, 8.27], [-1.78, 5.63, 9.17], [-5.3, 5.74, 9.18], [-0.05, 6.91, 9.5], [-3.49, 6.94, 9.5], [-3.56, 2.83, 10.42], [0.02, 2.84, 10.4], [-1.78, 4.09, 10.64], [-5.31, 4.14, 10.64], [0.02, 7.7, 11.56], [-5.33, 0.03, 11.56], [-3.52, 1.15, 11.81], [-0.02, 1.19, 11.82], [-1.78, 4.8, 12.65], [-5.31, 4.85, 12.67], [-0.03, 6.06, 13.0], [-3.51, 6.08, 13.01], [-3.57, 2.04, 13.8], [0.03, 2.06, 13.81], [-1.78, 3.26, 14.14], [-5.31, 3.31, 14.16], [0.02, 6.95, 14.99], [-3.56, 6.97, 15.0], [-3.52, 0.38, 15.26], [-0.01, 0.42, 15.27], [-1.77, 4.0, 16.14], [-5.31, 4.06, 16.15], [-0.03, 5.28, 16.39], [-3.51, 5.3, 16.4], [-3.58, 1.19, 17.31], [0.03, 1.21, 17.31], [-1.78, 2.43, 17.56], [-5.31, 2.49, 17.56], [0.01, 6.07, 18.44], [-3.56, 6.11, 18.44], [-1.75, 7.23, 18.71], [-5.34, 7.25, 18.71], [-1.78, 3.18, 19.54], [-5.3, 3.22, 19.56], [-0.03, 4.43, 19.9], [-3.51, 4.45, 19.9], [-3.57, 0.41, 20.7], [0.03, 0.43, 20.7], [-1.78, 1.64, 21.04], [-5.31, 1.69, 21.05], [0.02, 5.33, 21.89], [-3.56, 5.35, 21.89], [-1.76, 6.47, 22.15], [-5.33, 6.5, 22.16], [-1.77, 2.38, 23.04], [-5.3, 2.44, 23.04], [-0.03, 3.66, 23.28], [-3.51, 3.68, 23.29], [-1.81, 7.27, 24.2], [-5.28, 7.29, 24.2], [-1.78, 0.81, 24.45], [-5.31, 0.87, 24.45], [0.01, 4.45, 25.33], [-3.56, 4.48, 25.34], [-1.75, 5.6, 25.6], [-5.34, 5.62, 25.6], [-1.78, 1.55, 26.44], [-5.3, 1.6, 26.45], [-0.03, 2.81, 26.79], [-3.51, 2.83, 26.79], [-1.81, 6.5, 27.59], [-5.29, 6.52, 27.59], [-1.78, 0.02, 27.93], [-5.31, 0.07, 27.94], [0.02, 3.7, 28.75], [-3.58, 3.73, 28.76], [-1.76, 4.83, 29.04], [-5.34, 4.88, 29.06], [-1.78, 0.76, 29.93], [-5.31, 0.81, 29.95], [-0.03, 2.05, 30.12], [-3.51, 2.07, 30.13], [-1.81, 5.65, 31.09], [-5.3, 5.67, 31.13], [-0.0, 6.86, 31.34], [-3.54, 6.91, 31.35], [0.0, 2.92, 32.14], [-3.57, 2.95, 32.15], [-1.77, 4.01, 32.5], [-5.35, 4.04, 32.54], [-0.01, 7.63, 33.27], [-3.47, 7.7, 33.33], [-0.09, 1.21, 33.47], [-3.44, 1.23, 33.47], [-10.57, 3.69, 6.75], [-7.13, 3.72, 6.74], [-8.86, 5.0, 7.14], [-12.39, 4.61, 7.38], [-8.84, 1.06, 8.48], [-12.4, 1.08, 8.46], [-10.61, 2.12, 8.3], [-7.09, 2.13, 8.27], [-8.86, 5.63, 9.17], [-12.39, 5.74, 9.18], [-7.14, 6.91, 9.5], [-10.57, 6.94, 9.5], [-10.65, 2.83, 10.42], [-7.06, 2.84, 10.4], [-8.86, 4.09, 10.64], [-12.39, 4.14, 10.64], [-7.06, 7.7, 11.56], [-12.41, 0.03, 11.56], [-10.6, 1.15, 11.81], [-7.1, 1.19, 11.82], [-8.86, 4.8, 12.65], [-12.39, 4.85, 12.67], [-7.11, 6.06, 13.0], [-10.59, 6.08, 13.01], [-10.65, 2.04, 13.8], [-7.05, 2.06, 13.81], [-8.86, 3.26, 14.14], [-12.39, 3.31, 14.16], [-7.06, 6.95, 14.99], [-10.64, 6.97, 15.0], [-10.6, 0.38, 15.26], [-7.09, 0.42, 15.27], [-8.86, 4.0, 16.14], [-12.39, 4.06, 16.15], [-7.11, 5.28, 16.39], [-10.59, 5.3, 16.4], [-10.66, 1.19, 17.31], [-7.05, 1.21, 17.31], [-8.86, 2.43, 17.56], [-12.39, 2.49, 17.56], [-7.07, 6.07, 18.44], [-10.64, 6.11, 18.44], [-8.84, 7.23, 18.71], [-12.42, 7.25, 18.71], [-8.86, 3.18, 19.54], [-12.39, 3.22, 19.56], [-7.11, 4.43, 19.9], [-10.59, 4.45, 19.9], [-10.65, 0.41, 20.7], [-7.05, 0.43, 20.7], [-8.86, 1.64, 21.04], [-12.39, 1.69, 21.05], [-7.06, 5.33, 21.89], [-10.64, 5.35, 21.89], [-8.84, 6.47, 22.15], [-12.41, 6.5, 22.16], [-8.86, 2.38, 23.04], [-12.39, 2.44, 23.04], [-7.11, 3.66, 23.28], [-10.59, 3.68, 23.29], [-8.89, 7.27, 24.2], [-12.37, 7.29, 24.2], [-8.86, 0.81, 24.45], [-12.39, 0.87, 24.45], [-7.07, 4.45, 25.33], [-10.64, 4.48, 25.34], [-8.83, 5.6, 25.6], [-12.42, 5.62, 25.6], [-8.86, 1.55, 26.44], [-12.38, 1.6, 26.45], [-7.11, 2.81, 26.79], [-10.59, 2.83, 26.79], [-8.89, 6.5, 27.59], [-12.37, 6.52, 27.59], [-8.86, 0.02, 27.93], [-12.39, 0.07, 27.94], [-7.06, 3.7, 28.77], [-10.64, 3.72, 28.77], [-8.84, 4.84, 29.06], [-12.41, 4.86, 29.04], [-8.86, 0.74, 29.95], [-12.39, 0.81, 29.95], [-7.12, 2.03, 30.15], [-10.59, 2.05, 30.16], [-8.89, 5.63, 31.12], [-12.36, 5.64, 31.09], [-7.1, 6.9, 31.43], [-10.63, 6.89, 31.32], [-7.08, 2.86, 32.2], [-10.63, 2.87, 32.2], [-8.84, 3.98, 32.54], [-12.4, 4.01, 32.52], [-7.1, 7.55, 33.49], [-10.71, 7.67, 33.29], [-7.07, 1.2, 33.66], [-10.65, 1.16, 33.61], [-13.08, 2.98, 45.02], [-12.99, 4.68, 42.58], [-11.6, 3.81, 40.2], [-12.97, 2.96, 37.86], [-12.78, 4.58, 34.77], [-10.24, 2.98, 45.02], [-10.15, 4.68, 42.58], [-8.77, 3.81, 40.2], [-10.14, 2.96, 37.9], [-9.85, 4.58, 34.66], [-11.78, 0.41, 45.02], [-11.69, 2.12, 42.58], [-10.3, 1.24, 40.2], [-11.72, 0.33, 37.8], [-11.45, 2.26, 35.58], [-11.54, 5.55, 45.02], [-11.45, 7.25, 42.58], [-10.07, 6.38, 40.2], [-11.51, 5.44, 37.81], [-11.28, 6.85, 35.49], [-7.41, 2.98, 45.02], [-7.32, 4.68, 42.58], [-5.94, 3.81, 40.2], [-7.32, 2.96, 37.92], [-7.12, 4.81, 34.33], [-8.94, 0.41, 45.02], [-8.85, 2.12, 42.58], [-7.47, 1.24, 40.2], [-8.87, 0.35, 37.84], [-8.67, 2.23, 35.58], [-8.71, 5.55, 45.02], [-8.62, 7.25, 42.58], [-7.24, 6.38, 40.2], [-8.68, 5.43, 37.86], [-8.48, 6.93, 35.57], [-4.58, 2.98, 45.02], [-4.49, 4.68, 42.58], [-3.11, 3.81, 40.2], [-4.49, 2.95, 37.85], [-4.4, 4.53, 34.71], [-6.11, 0.41, 45.02], [-6.02, 2.12, 42.58], [-4.64, 1.24, 40.2], [-6.04, 0.34, 37.78], [-5.95, 2.33, 35.56], [-5.88, 5.55, 45.02], [-5.79, 7.25, 42.58], [-4.41, 6.38, 40.2], [-5.83, 5.43, 37.88], [-5.74, 6.91, 35.55], [-1.75, 2.98, 45.02], [-1.66, 4.68, 42.58], [-0.27, 3.81, 40.2], [-1.65, 2.93, 37.84], [-1.53, 4.52, 34.8], [-3.28, 0.41, 45.02], [-3.19, 2.12, 42.58], [-1.81, 1.24, 40.2], [-3.22, 0.29, 37.8], [-3.07, 2.13, 35.59], [-3.05, 5.55, 45.02], [-2.96, 7.25, 42.58], [-1.57, 6.38, 40.2], [-3.0, 5.43, 37.82], [-2.94, 6.84, 35.5], [-0.45, 0.41, 45.02], [-0.36, 2.12, 42.58], [-13.13, 1.24, 40.2], [-0.39, 0.28, 37.79], [-0.15, 2.13, 35.61], [-0.21, 5.55, 45.02], [-0.12, 7.25, 42.58], [1.26, 6.38, 40.2], [-0.18, 5.42, 37.86], [-0.05, 6.86, 35.47]], "largest_force_eV_per_A": 0.022}, "notes_on_the_results": {"known_limit": "Against measurements of liquid metals on crystals with a gap, this method's works of separation did worse than predicting no change. They are those of ideal, clean faces, and can be many times the measured ones, above all on diamond, SiC and nitrides. "}, "run_times": ["structure search with the learned potential PET-MAD and D3 (267 atoms): 508 s on 16 vCPUs (Intel Xeon).", "r²SCAN+rVV10 potentials and edges of a bulk crystal in our DFT code (24 atoms): 6 s on 16 vCPUs (AMD EPYC).", "HSE06 band edges of a bulk crystal in our DFT code (24 atoms): 12 s on 16 vCPUs (AMD EPYC).", "r²SCAN+rVV10 relaxation of a slab in our DFT code, 3 runs (75 to 267 atoms): 105 to 1,629 s each on 16 vCPUs (AMD EPYC, Intel Xeon).", "r²SCAN+rVV10 single point of a slab in our DFT code, 3 runs (75 to 267 atoms): 87 to 972 s each on 16 vCPUs (Intel Xeon)."]}